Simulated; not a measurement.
{"formula": "Bi2AuF12", "space_group": "P-1", "property": "effective masses", "method": {"name": "r²SCAN+rVV10 without spin–orbit coupling or phonons, as the bare bands' conductivity masses, averaged over each edge's carriers at 300 K", "program": "The DFT code and BoltzTraP2 26.3.1", "known_error": "We have no test on magnets or on bands as narrow as its holes', whose masses depend strongly on the functional, and whose real carriers often hop as small polarons."}, "notes": ["A carrier's mass is the harmonic mean over directions.", "The distance to the next band is the least at one k-point, among the states within 0.1 eV of the edge.", "Spin–orbit coupling on its heavy atoms can change the masses markedly.", "The moments are held in their order, which a real crystal may have lost at 300 K. Another order, even of nearly the same energy, can halve or double a heavy mass.", "Values are capped at 50 mₑ. A heavier mass is only rough, and the interpolation's noise can make it far too light.", "The remaining notes are on the crystal's structure and ground state.", "Without a U, the gap in r²SCAN+rVV10 of a compound with moments on an open d shell can be several times too narrow.", "With spin–orbit coupling a gap in r²SCAN+rVV10 is usually too narrow, so it needn't be nearer the real one than the gap without.", "r²SCAN+rVV10 can choose the wrong magnetic order, or give one to a crystal that really has none."], "caution": "Some of these results are doubtful; see the notes after them.", "structure": {"cell": {"a": 5.03, "b": 5.35, "c": 8.632, "alpha": 79.04, "beta": 90.68, "gamma": 72.26}, "sites": [["Bi", "2i", 0.2401, 0.5388, 0.7165], ["Au", "1a", 0, 0, 0], ["F", "2i", 0.1764, 0.3076, 0.933], ["F", "2i", 0.1412, 0.2727, 0.6159], ["F", "2i", 0.1502, 0.2304, 0.2805], ["F", "2i", 0.3148, 0.7701, 0.875], ["F", "2i", 0.3471, 0.7597, 0.5339], ["F", "2i", 0.3637, 0.6853, 0.2197]], "relaxed_in": "r²SCAN+rVV10", "starting_structure": "a guess, made by putting other elements into another crystal's structure, and relaxing or resizing it with learned potentials"}, "values": {"electron_mass_mₑ": 0.99, "electron_masses_by_direction_mₑ": {"at 19° from [11−1]": 0.82, "at 15° from [1−1−1]": 1.0, "at 26° from the normal to the bc plane": 1.2}, "electron_density_of_states_mass_mₑ": 0.96, "effective_density_of_conduction_states_at_300_K_per_cm3": 2.4e+19, "distance_to_the_next_conduction_band_of_its_spin_eV": 0.22, "hole_mass_mₑ": 45, "hole_masses_by_direction_mₑ": {"at 8° from the normal to the bc plane": 20, "at 9° from b": "over 50", "at 8° from the normal to the ab plane": "over 50"}, "hole_density_of_states_mass_mₑ": 17, "effective_density_of_valence_states_at_300_K_per_cm3": 1.8e+21, "distance_to_the_next_valence_band_of_its_spin_eV": 0.44}, "ground_state": {"method": "r²SCAN+rVV10", "program": "dft", "energy_above_hull_meV_per_atom": 78, "magnetic_order": "antiferromagnetic"}, "notes_on_the_results": {"notes": ["Holes: 20.2 mₑ at 8° from the normal to the bc plane, 73 at 9° from b and 350 at 8° from the normal to the ab plane, with a harmonic mean of 45.4. Their density-of-states mass, with all bands and valleys, is 17.1 mₑ. At the edge's own wavevector, the next band of its spin lies 0.55 eV lower. Among the states within 0.1 eV of the edge, that vertical distance falls to about 0.44 eV.", "The gap of these bands, 0.99 eV, is well under HSE06's, 2.06, so their edges may be other states than the real ones, or have other shapes.", "The magnetic cell is twice as large as the crystal's primitive cell. That folds the bands, so the next band can be the same one, brought from another wavevector.", "The remaining notes are on the crystal's structure and ground state.", "The ground state's band edges weren't searched for again with spin–orbit coupling, so its gap with that may be too wide."]}, "run_times": {"this_property": ["r²SCAN+rVV10 single point with band energies, 5 runs (30 atoms, 96 k-points, spin-polarised): from 57 s (bands at 74 k-points) to 1.9 min (bands at 320 k-points) on 16 vCPUs (AMD EPYC), summing to 7.2 min.", "BoltzTraP2, band interpolation and Boltzmann transport (30 atoms, 10 bands, 598 irreducible k-points): 9 s on 4 vCPUs (AMD EPYC).", "Together these used 1.9 vCPU-hours."]}}